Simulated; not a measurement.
{"formula": "La2AsSe", "space_group": "I4_1/amd", "property": "Bader charges", "method": {"name": "r²SCAN+rVV10, with Bader's analysis of the density", "program": "our DFT code", "known_error": "In our tests on over 100 crystals, our DFT code's and VASP's mean charges of an element differed by 0.01 e in the median, and by about 0.3 e at most, in perchlorates, where our DFT code's match a calculation with all the electrons."}, "notes": ["A Bader charge is not an oxidation state: in a salt it's usually smaller, and in an alloy it also counts how the atoms share the space.", "Our own script averages the atoms' charges, and gives any maximum of the density on a bond between two like atoms of a non-metal or metalloid to those atoms.", "Electrons between the atoms, as in an electride, count as an atom's unless the density has a maximum there."], "values": {"mean_charges_e": {"La": 1.61, "As": -1.79, "Se": -1.44}, "mean_basin_volumes_Å3": {"La": 23.2, "As": 35.3, "Se": 33.3}}, "structure": {"origin_choice": 2, "cell": {"a": 6.121, "c": 12.278}, "sites": [["La", "8e", 0, 0.25, 0.121], ["As", "4a", 0, 0.75, 0.125], ["Se", "4b", 0, 0.25, 0.375]], "relaxed_in": "r²SCAN+rVV10", "starting_structure": "a guess, made by putting other elements into another crystal's structure, and relaxing or resizing it with learned potentials"}, "ground_state": {"method": "r²SCAN+rVV10", "program": "our DFT code", "energy_above_hull_meV_per_atom": 0, "magnetic_order": "none"}, "run_times": {"this_property": ["Our DFT code, r²SCAN+rVV10 single point with Bader charges (8 atoms, 392 k-points): 17 s on 4 vCPUs (AMD EPYC)."]}}